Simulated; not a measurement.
{"material": "Pm-3m Ca₃PN(110) on R-3m NaTmS₂(10-14)", "family": "junctions of semiconductors and insulators", "design": {"substrate": "NaTmS2", "film": "Ca3PN", "fit": 1}, "method": "One abrupt interface between two stoichiometric slabs in vacuum, at 0 K, with the film strained to the substrate. Indices are on the axes of each space group's standard setting. Each crystal was relaxed beforehand in r²SCAN+rVV10 in VASP. The learned potential PET-MAD ranked its faces and endings, and with D3 chose the arrangement, and but for magnetic metals and some other magnets set the film's thinning and inner displacements and each slab's far face, which DFT holds as they are. r²SCAN+rVV10 in our DFT code (PAW, 480 eV, dipole correction) relaxed up to 6 Å on each side of the interface, and the same atoms of each slab alone, for up to three pairs of endings. The values are those of the pair with the highest work of separation less the cost of its two cuts, which is the potential's less what the bare slabs gain in DFT. Band edges are those of the unstrained bulk crystals in HSE06, plus any spin–orbit shift from r²SCAN in VASP, lined up by the atoms' potentials in each slab's middle, and followed to the interface along any field there.", "check_against_measurements": {"summary": "The valence offsets were compared with published measurements on 103 pairs, whatever face was measured, and the conduction offsets on 40, many of them derived from measured gaps. They were 0.91 and 0.93 eV off (root mean square). Half of the valence offsets were within 0.38 eV, but 19 missed by over 1 eV, and the worst by 3.9 eV. Sorted afterwards, those with a face that is said to be made neutral by a partly filled plane, or with a warning of a field, did no better than predicting no change, and those with a gap of over 6 eV were about 1.2 eV off. The work and the dipole are unchecked. About a fifth of the library was added after this comparison: most of its magnets, ordered alloys and semimetals, every crystal of over 24 atoms, and those with Pr, Nd or a noble gas.", "properties": {"valence offset": {"bar": "missed, with a mean error in a change of 0.92 eV, against a bar of 0.35 and 1.76 for predicting no change", "least_change_taken_as_resolved": "0.95 eV"}, "conduction offset": {"bar": "missed, with a mean error in a change of 0.70 eV, against a bar of 0.35 and 1.42 for predicting no change", "least_change_taken_as_resolved": "0.95 eV"}}}, "known_limit": "Where our DFT code holds a lanthanide's 4f shell in the core, it uses pslibrary's PAW files with an added f projector. That projector was set by agreement with VASP, so a repeat in VASP isn't wholly independent.", "warnings": ["The 4f electrons of Tm are held in the core, as for a trivalent atom, by pslibrary's PAW files with an added f projector that was set by agreement with VASP.", "Nothing tests how far the two crystals would react in time, or whether this interface could be grown. Other faces, endings or oxygen contents can give very different values."], "caution": "Some of these results are doubtful; see the notes after them.", "substrate": {"formula": "NaTmS2", "space_group": "R-3m", "lattice_lengths_A": [3.896, 3.896, 19.649], "face": "(10-14)", "cells_in_the_ending": 1, "outer_planes_before_relaxing": "NaTmS₂, NaTmS₂ at 2.9 Å", "on_the_relaxed_bare_face": "each element's outermost atom lies at a depth of 0.0 Å for S, 0.1 Å for Na and 0.3 Å for Tm", "hse06_gap_eV": 3.17, "r2scan_rvv10_gap_without_spin_orbit_coupling_eV": 2.67, "spin_orbit_coupling_included": true, "bare_ionisation_energy_eV": 5.76, "bare_electron_affinity_eV": 2.6}, "film": {"formula": "Ca3PN", "space_group": "Pm-3m", "lattice_lengths_A": [4.697, 4.697, 4.697], "face": "(110)", "cells_in_the_ending": 1, "outer_planes_before_relaxing": "Ca, CaPN at 1.7 Å (the cut goes through a plane of Ca₂, and leaves it partly filled, with Ca)", "on_the_relaxed_bare_face": "each element's outermost atom lies at a depth of 0.0 Å for Ca, 1.0 Å for N and 1.3 Å for P", "note": "The lattice lengths are the unstrained crystal's, and the bare levels the strained film's.", "hse06_gap_eV": 1.62, "r2scan_rvv10_gap_without_spin_orbit_coupling_eV": 1.11, "spin_orbit_coupling_included": false, "bare_ionisation_energy_eV": 2.15, "bare_electron_affinity_eV": 0.53}, "fit": "3 cells of Ca₃PN(110) on 3 of NaTmS₂(10-14), with [1-11] along [20-2-1], in 92.9 Å² and 189 atoms; the film is strained by +1.6% and −2.3% in the plane and +0.4% along its normal", "values": {"valence_offset_eV": 2.34, "conduction_offset_eV": 0.79, "work_of_separation_J_per_m2": 0.91, "shortest_distance_across_A": 2.13, "interface_dipole_eV": -1.27, "alignment": "staggered (type II), with the lower conduction edge in NaTmS₂ and the higher valence edge in Ca₃PN"}, "standard_errors": {}, "definitions": {"valence_offset_eV": "The film's valence edge less the substrate's.", "conduction_offset_eV": "The film's conduction edge less the substrate's.", "work_of_separation_J_per_m2": "The energy to part the interface into two relaxed slabs, with the film still strained.", "shortest_distance_across_A": "The shortest distance between an atom of the substrate and one of the film.", "interface_dipole_eV": "How far joining raises the film's levels against the substrate's, from where a common vacuum level puts them."}, "search": ["the learned potential PET-MAD, with D3's dispersion, relaxed 32 placings, and has a work of separation of 1.04 J/m² for this one", "NaTmS₂ ends, before relaxing and in one cell of its face, in NaTmS₂, NaTmS₂ at 2.9 Å", "Ca₃PN ends, before relaxing and in one cell of its face, in Ca, CaPN at 1.7 Å (the cut goes through a plane of Ca₂, and leaves it partly filled, with Ca)", "the potential has no spin, and was given Y in place of Tm"], "other_endings": [], "bonding": "shortest distance across 2.13 Å (N–Tm, the film's atom first); contacts within 1.17 times their covalent radii and 0.7 Å of both atoms' shortest: N–Tm 1.1 per nm² at 2.13 Å, Ca–S 7.5 per nm² at 2.63–3.16 Å, Ca–Na 3.2 per nm² at 3.10–3.54 Å", "structure": {"cell_A": [[0.0, 7.946, 0.0], [-11.688, 0.0, 0.0], [0.0, 0.0, 56.0]], "symbols": "S Na Tm S S Na Tm S S Na Tm S S Na Tm S S Na Tm S S Na Tm S S Na Tm S S Na Tm S S Na Tm S S Na Tm S S Na Tm S S Na Tm S S Na Tm S S Na Tm S S Na Tm S S Na Tm S S Na Tm S S Na Tm S S Na Tm S S Na Tm S S Na Tm S Ca Ca P N Ca Ca Ca P N Ca Ca Ca P N Ca Ca Ca P N Ca Ca Ca P N Ca Ca Ca P N Ca Ca Ca P N Ca Ca Ca P N Ca Ca Ca P N Ca Ca Ca P N Ca Ca Ca P N Ca Ca Ca P N Ca Ca Ca P N Ca Ca Ca P N Ca Ca Ca P N Ca Ca Ca P N Ca Ca Ca P N Ca Ca Ca P N Ca Ca Ca P N Ca Ca Ca P N Ca Ca Ca P N Ca", "substrate_atoms": 84, "positions_from_the_learned_potential_A": [[-5.84, 6.44, 7.24], [-7.79, 4.38, 7.37], [-7.79, 0.28, 7.54], [-5.84, 2.21, 7.46], [-7.79, 0.43, 10.19], [-5.84, 6.29, 10.18], [-5.84, 2.36, 10.19], [-3.9, 4.24, 10.28], [-5.84, 2.41, 12.96], [-7.79, 0.3, 13.04], [-7.79, 4.28, 13.04], [-5.84, 6.14, 13.12], [-7.79, 4.32, 15.74], [-5.84, 2.22, 15.82], [-5.84, 6.19, 15.82], [-3.9, 0.11, 15.91], [-5.84, 6.23, 18.52], [-7.79, 4.13, 18.6], [-7.79, 0.15, 18.6], [-5.84, 2.02, 18.69], [-7.8, 0.19, 21.39], [-5.91, 6.05, 21.34], [-5.9, 2.1, 21.42], [-3.89, 4.0, 21.43], [-5.75, 2.15, 24.31], [-7.74, 0.01, 24.2], [-7.83, 3.89, 24.86], [-5.91, 5.89, 24.14], [-1.95, 6.44, 7.24], [-3.89, 4.38, 7.37], [-3.9, 0.28, 7.54], [-1.95, 2.21, 7.46], [-3.9, 0.43, 10.19], [-1.95, 6.29, 10.18], [-1.95, 2.36, 10.19], [-0.0, 4.24, 10.28], [-1.95, 2.41, 12.96], [-3.9, 0.3, 13.04], [-3.9, 4.28, 13.04], [-1.95, 6.14, 13.12], [-3.9, 4.32, 15.74], [-1.95, 2.22, 15.82], [-1.95, 6.19, 15.82], [-0.0, 0.11, 15.91], [-1.95, 6.23, 18.52], [-3.9, 4.13, 18.6], [-3.9, 0.15, 18.6], [-1.95, 2.02, 18.69], [-3.9, 0.21, 21.38], [-1.94, 6.08, 21.39], [-1.94, 2.08, 21.37], [-11.68, 4.01, 21.65], [-1.98, 2.15, 24.14], [-3.96, 0.04, 24.15], [-3.93, 4.18, 24.02], [-1.96, 5.91, 24.45], [-9.74, 6.44, 7.24], [-11.69, 4.38, 7.37], [-11.69, 0.28, 7.54], [-9.74, 2.21, 7.46], [-11.69, 0.43, 10.19], [-9.74, 6.29, 10.18], [-9.74, 2.36, 10.19], [-7.79, 4.24, 10.28], [-9.74, 2.41, 12.96], [-11.69, 0.3, 13.04], [-11.69, 4.28, 13.04], [-9.74, 6.14, 13.12], [-11.69, 4.32, 15.74], [-9.74, 2.22, 15.82], [-9.74, 6.19, 15.82], [-7.79, 0.11, 15.91], [-9.74, 6.23, 18.52], [-11.69, 4.13, 18.6], [-11.69, 0.15, 18.6], [-9.74, 2.02, 18.69], [-11.68, 0.19, 21.32], [-9.68, 6.02, 21.45], [-9.71, 2.12, 21.44], [-7.8, 3.95, 21.65], [-9.81, 2.0, 24.27], [-0.11, 7.83, 23.89], [-11.64, 4.04, 24.36], [-9.74, 5.89, 24.71], [-10.33, 0.2, 48.76], [-9.73, 4.91, 47.73], [-11.64, 2.38, 47.41], [-11.46, 6.55, 47.7], [-0.99, 4.93, 46.22], [-10.73, 7.52, 45.72], [-11.52, 2.49, 44.32], [-9.6, 5.06, 44.25], [-1.81, 3.77, 44.33], [-10.57, 7.75, 42.67], [-0.83, 5.1, 42.67], [-9.59, 5.1, 41.0], [-11.54, 2.45, 41.0], [-11.54, 6.43, 41.0], [-0.83, 5.1, 39.34], [-10.57, 7.75, 39.34], [-11.54, 2.45, 37.67], [-9.59, 5.1, 37.67], [-1.8, 3.78, 37.67], [-10.57, 7.75, 36.0], [-0.83, 5.1, 36.0], [-9.59, 5.1, 34.33], [-11.54, 2.45, 34.33], [-11.54, 6.43, 34.33], [-0.83, 5.1, 32.67], [-10.57, 7.75, 32.67], [-11.41, 2.69, 31.06], [-9.52, 5.07, 31.09], [-1.79, 3.77, 31.02], [-11.17, 7.9, 29.55], [-0.92, 5.01, 29.13], [-9.65, 5.28, 27.61], [-11.42, 2.66, 27.91], [-11.58, 6.68, 27.72], [-10.27, 0.3, 26.56], [-2.54, 2.85, 48.76], [-1.94, 7.56, 47.73], [-3.85, 5.03, 47.41], [-3.67, 1.25, 47.7], [-4.88, 7.58, 46.22], [-2.94, 2.22, 45.72], [-3.73, 5.14, 44.32], [-1.81, 7.71, 44.25], [-5.71, 6.41, 44.33], [-2.78, 2.45, 42.67], [-4.72, 7.75, 42.67], [-1.8, 7.75, 41.0], [-3.75, 5.1, 41.0], [-3.75, 1.13, 41.0], [-4.72, 7.75, 39.34], [-2.78, 2.45, 39.34], [-3.75, 5.1, 37.67], [-1.8, 7.75, 37.67], [-5.7, 6.43, 37.67], [-2.78, 2.45, 36.0], [-4.72, 7.75, 36.0], [-1.8, 7.75, 34.33], [-3.75, 5.1, 34.33], [-3.75, 1.13, 34.33], [-4.72, 7.75, 32.67], [-2.78, 2.45, 32.67], [-3.68, 5.14, 31.05], [-1.92, 7.72, 31.24], [-5.73, 6.34, 30.96], [-2.9, 2.19, 29.61], [-4.8, 7.71, 29.28], [-2.13, 7.14, 27.09], [-3.81, 4.82, 28.01], [-3.62, 1.02, 27.65], [-2.33, 2.62, 26.76], [-6.43, 5.5, 48.76], [-5.84, 2.27, 47.73], [-7.75, 7.68, 47.41], [-7.56, 3.9, 47.7], [-8.78, 2.28, 46.22], [-6.84, 4.87, 45.72], [-7.63, 7.79, 44.32], [-5.71, 2.41, 44.25], [-9.61, 1.12, 44.33], [-6.67, 5.1, 42.67], [-8.62, 2.45, 42.67], [-5.7, 2.45, 41.0], [-7.65, 7.75, 41.0], [-7.65, 3.78, 41.0], [-8.62, 2.45, 39.34], [-6.67, 5.1, 39.34], [-7.65, 7.75, 37.67], [-5.7, 2.45, 37.67], [-9.59, 1.13, 37.67], [-6.67, 5.1, 36.0], [-8.62, 2.45, 36.0], [-5.7, 2.45, 34.33], [-7.65, 7.75, 34.33], [-7.65, 3.78, 34.33], [-8.62, 2.45, 32.67], [-6.67, 5.1, 32.67], [-7.77, 7.65, 30.85], [-5.66, 2.39, 31.13], [-9.64, 1.16, 30.96], [-6.55, 4.72, 29.52], [-8.75, 2.36, 29.09], [-5.71, 2.17, 27.19], [-7.68, 7.89, 27.91], [-7.48, 4.02, 27.07], [-6.09, 5.93, 26.75]], "relaxed_positions_A": [[-5.84, 6.44, 7.24], [-7.79, 4.38, 7.37], [-7.79, 0.28, 7.54], [-5.84, 2.21, 7.46], [-7.79, 0.43, 10.19], [-5.84, 6.29, 10.18], [-5.84, 2.36, 10.19], [-3.9, 4.24, 10.28], [-5.84, 2.41, 12.96], [-7.79, 0.3, 13.04], [-7.79, 4.28, 13.04], [-5.84, 6.14, 13.12], [-7.79, 4.32, 15.74], [-5.84, 2.22, 15.82], [-5.84, 6.19, 15.82], [-3.9, 0.11, 15.91], [-5.84, 6.23, 18.52], [-7.79, 4.13, 18.6], [-7.79, 0.15, 18.6], [-5.84, 2.02, 18.69], [-7.79, 0.21, 21.31], [-5.91, 6.02, 21.32], [-5.89, 2.09, 21.41], [-3.89, 3.95, 21.41], [-5.75, 2.16, 24.19], [-7.72, -0.02, 24.17], [-7.82, 3.87, 24.79], [-5.9, 5.84, 24.04], [-1.95, 6.44, 7.24], [-3.89, 4.38, 7.37], [-3.9, 0.28, 7.54], [-1.95, 2.21, 7.46], [-3.9, 0.43, 10.19], [-1.95, 6.29, 10.18], [-1.95, 2.36, 10.19], [-0.0, 4.24, 10.28], [-1.95, 2.41, 12.96], [-3.9, 0.3, 13.04], [-3.9, 4.28, 13.04], [-1.95, 6.14, 13.12], [-3.9, 4.32, 15.74], [-1.95, 2.22, 15.82], [-1.95, 6.19, 15.82], [0.0, 0.11, 15.91], [-1.95, 6.23, 18.52], [-3.9, 4.13, 18.6], [-3.9, 0.15, 18.6], [-1.95, 2.02, 18.69], [-3.89, 0.23, 21.3], [-1.94, 6.05, 21.4], [-1.93, 2.08, 21.35], [-11.67, 3.94, 21.61], [-1.98, 2.15, 24.05], [-3.96, 0.03, 24.14], [-3.94, 4.16, 23.98], [-1.94, 5.83, 24.34], [-9.74, 6.44, 7.24], [-11.69, 4.38, 7.37], [-11.69, 0.28, 7.54], [-9.74, 2.21, 7.46], [-11.69, 0.43, 10.19], [-9.74, 6.29, 10.18], [-9.74, 2.36, 10.19], [-7.79, 4.24, 10.28], [-9.74, 2.41, 12.96], [-11.69, 0.3, 13.04], [-11.69, 4.28, 13.04], [-9.74, 6.14, 13.12], [-11.69, 4.32, 15.74], [-9.74, 2.22, 15.82], [-9.74, 6.19, 15.82], [-7.79, 0.11, 15.91], [-9.74, 6.23, 18.52], [-11.69, 4.13, 18.6], [-11.69, 0.15, 18.6], [-9.74, 2.02, 18.69], [-11.68, 0.21, 21.26], [-9.66, 5.99, 21.51], [-9.7, 2.11, 21.42], [-7.8, 3.9, 21.52], [-9.78, 1.99, 24.15], [-0.12, 7.78, 23.85], [-11.63, 3.98, 24.32], [-9.74, 5.81, 24.56], [-10.36, 0.17, 48.71], [-9.76, 4.88, 47.69], [-11.67, 2.35, 47.36], [-11.49, 6.51, 47.65], [-1.01, 4.9, 46.18], [-10.76, 7.48, 45.68], [-11.55, 2.46, 44.28], [-9.63, 5.03, 44.21], [-1.84, 3.73, 44.28], [-10.59, 7.72, 42.62], [-0.85, 5.07, 42.62], [-9.62, 5.07, 40.96], [-11.57, 2.42, 40.96], [-11.57, 6.39, 40.96], [-0.85, 5.07, 39.29], [-10.59, 7.72, 39.29], [-11.57, 2.42, 37.62], [-9.62, 5.07, 37.62], [-1.83, 3.75, 37.62], [-10.59, 7.72, 35.96], [-0.85, 5.07, 35.96], [-9.62, 5.07, 34.29], [-11.57, 2.42, 34.29], [-11.57, 6.39, 34.29], [-0.85, 5.07, 32.62], [-10.59, 7.72, 32.62], [-11.46, 2.62, 31.04], [-9.56, 5.03, 30.95], [-1.81, 3.73, 30.93], [-11.16, 7.83, 29.48], [-0.9, 4.95, 29.08], [-9.66, 5.24, 27.5], [-11.4, 2.66, 27.74], [-11.57, 6.66, 27.6], [-10.26, 0.31, 26.49], [-2.56, 2.82, 48.71], [-1.97, 7.53, 47.69], [-3.88, 5.0, 47.36], [-3.69, 1.22, 47.65], [-4.91, 7.55, 46.18], [-2.97, 2.19, 45.68], [-3.76, 5.11, 44.28], [-1.83, 7.67, 44.21], [-5.74, 6.38, 44.28], [-2.8, 2.42, 42.62], [-4.75, 7.72, 42.62], [-1.83, 7.72, 40.96], [-3.78, 5.07, 40.96], [-3.78, 1.1, 40.96], [-4.75, 7.72, 39.29], [-2.8, 2.42, 39.29], [-3.78, 5.07, 37.62], [-1.83, 7.72, 37.62], [-5.72, 6.39, 37.62], [-2.8, 2.42, 35.96], [-4.75, 7.72, 35.96], [-1.83, 7.72, 34.29], [-3.78, 5.07, 34.29], [-3.78, 1.1, 34.29], [-4.75, 7.72, 32.62], [-2.8, 2.42, 32.62], [-3.7, 5.11, 30.97], [-1.92, 7.69, 31.15], [-5.75, 6.31, 30.88], [-2.92, 2.16, 29.55], [-4.86, 7.71, 29.23], [-2.15, 7.06, 27.04], [-3.81, 4.73, 27.86], [-3.63, 0.96, 27.54], [-2.32, 2.56, 26.68], [-6.46, 5.46, 48.71], [-5.86, 2.23, 47.69], [-7.77, 7.64, 47.36], [-7.59, 3.86, 47.65], [-8.8, 2.25, 46.18], [-6.86, 4.84, 45.68], [-7.65, 7.76, 44.28], [-5.73, 2.38, 44.21], [-9.63, 1.08, 44.28], [-6.7, 5.07, 42.62], [-8.65, 2.42, 42.62], [-5.72, 2.42, 40.96], [-7.67, 7.72, 40.96], [-7.67, 3.75, 40.96], [-8.65, 2.42, 39.29], [-6.7, 5.07, 39.29], [-7.67, 7.72, 37.62], [-5.72, 2.42, 37.62], [-9.62, 1.1, 37.62], [-6.7, 5.07, 35.96], [-8.65, 2.42, 35.96], [-5.72, 2.42, 34.29], [-7.67, 7.72, 34.29], [-7.67, 3.75, 34.29], [-8.65, 2.42, 32.62], [-6.7, 5.07, 32.62], [-7.79, 7.61, 30.79], [-5.69, 2.35, 31.01], [-9.67, 1.12, 30.89], [-6.59, 4.71, 29.46], [-8.78, 2.31, 29.09], [-5.71, 2.17, 27.12], [-7.68, 7.86, 27.81], [-7.46, 4.02, 26.89], [-6.08, 5.91, 26.67]], "largest_force_eV_per_A": 0.047}, "notes_on_the_results": {"warnings": ["Alone, the slab of Ca₃PN has states deep in its gap, as a face that isn't fully reconstructed does. Its bare levels, the dipole and the work may therefore be far from a real surface's, and so may the line-up where the crystals hardly bond.", "The joined cell has rearranged, moving an atom of Ca in Ca₃PN by 1.3 Å, and another search could end elsewhere."]}, "run_times": ["structure search with the learned potential PET-MAD and D3 (189 atoms): 340 s on 16 vCPUs (AMD EPYC).", "r²SCAN+rVV10 potentials and edges of a bulk crystal in our DFT code, 2 runs (4 to 5 atoms): 4 to 8 s each on 16 vCPUs (AMD EPYC, Intel Xeon).", "HSE06 band edges of a bulk crystal in our DFT code (4 atoms): 19 s on 16 vCPUs (AMD EPYC).", "HSE06 band edges of a bulk crystal in our DFT code (5 atoms): 7 s on 16 vCPUs (AMD EPYC).", "r²SCAN+rVV10 relaxation of a slab in our DFT code, 3 runs (84 to 189 atoms): 116 to 791 s each on 16 vCPUs (AMD EPYC, Intel Xeon).", "r²SCAN+rVV10 single point of a slab in our DFT code, 3 runs (84 to 189 atoms): 68 to 443 s each on 16 vCPUs (Intel Xeon)."]}